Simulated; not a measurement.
{"material": "Pm-3m ZrRu(110) on Fdd2 Ag₂O₃(010)", "family": "metals on semiconductors and insulators", "design": {"substrate": "Ag2O3", "film": "ZrRu", "fit": 1}, "method": "One abrupt interface between two stoichiometric slabs in vacuum, at 0 K, with the film strained to the substrate. Indices are on the axes of each space group's standard setting. Each crystal was relaxed beforehand in r²SCAN+rVV10 in VASP. The learned potential PET-MAD ranked its faces and endings, and with D3 chose the arrangement, and but for magnetic metals and some other magnets set the film's thinning and inner displacements and each slab's far face, which DFT holds as they are. r²SCAN+rVV10 in our DFT code (PAW, 480 eV, dipole correction) relaxed up to 6 Å on each side of the interface, and the same atoms of each slab alone, for up to three pairs of endings. The values are those of the pair with the highest work of separation less the cost of its two cuts, which is the potential's less what the bare slabs gain in DFT. Band edges are those of the unstrained bulk crystals in HSE06, plus any spin–orbit shift from r²SCAN in VASP, lined up by the atoms' potentials in each slab's middle, and followed to the interface along any field there.", "check_against_measurements": {"summary": "The barriers were compared with published measurements on 249 pairs, whatever face was measured and with a pair's two barriers related by its measured gap, and were 0.45 eV off for electrons and 0.53 for holes (root mean square), with the largest misses on wide gaps. Their differences between two substrates under one metal beat predicting none, though for electrons only narrowly without the gaps of over 5 eV, but those between two metals on one substrate didn't: they were 0.44 eV off against 0.38, though 70% of those measured at 0.2 eV or more had the right sign. The works were compared with those of 62 pairs, mostly from liquid drops on ceramics or glass and then raised by 28% (the median by which the solid metals' calculated surface energies exceed their liquids' measured surface tensions), and were 0.76 J/m² too high on average, most of all on nitrides, SiC and diamond, and their differences were worse than predicting none (1.04 against 0.54 J/m²). The dipole is unchecked. Where two metals' barriers were calculated to differ by 0.65 eV or more, the measured difference was typically a third of that, so a ranking of metals is the calculation's, and may not hold in real contacts. The 25 electron barriers that were calculated at 0.6 eV or less, with 1.5 eV or more for holes, were 0.5 eV too low on average. About a fifth of the library was added after this comparison: most of its magnets, ordered alloys and semimetals, every crystal of over 24 atoms, and those with Pr, Nd or a noble gas. Eleven electron barriers with those metals, seven of them Cr's, were then 0.77 eV off, or 0.43 without Cr on BN, which was 2.2 eV too low. Three more were stopped unfinished.", "properties": {"electron barrier": {"bar": "missed, with an error in a change of substrate of 0.63 eV, against a bar of 0.40 and 1.31 for predicting no change", "least_change_taken_as_resolved": "0.65 eV"}, "hole barrier": {"bar": "missed, with an error in a change of substrate of 0.80 eV, against a bar of 0.40 and 1.71 for predicting no change", "least_change_taken_as_resolved": "0.8 eV"}}, "failed": {"a barrier's change between two metals on one substrate": "an error of 0.44 eV, against a bar of 0.40 and 0.38 for predicting no change", "work of separation": "an error in a change of 1.04 J/m², against a bar of 0.45 and 0.54 for predicting no change"}}, "known_limit": "Against measurements of liquid metals on crystals with a gap, this method's works of separation did worse than predicting no change. They are those of ideal, clean faces, and can be many times the measured ones, above all on diamond, SiC and nitrides. Our DFT code often warns that a k-mesh, which is shifted off Γ, lacks the crystal's symmetry. For 107 bulk crystals with that warning, the HSE06 gaps were within 0.1 eV of VASP's. Its effect on the slabs is untested.", "warnings": ["Nothing tests how far the two crystals would react in time, or whether this interface could be grown. Other faces, endings or oxygen contents can give very different values."], "caution": "Some of these results are doubtful; see the notes after them.", "substrate": {"formula": "Ag2O3", "space_group": "Fdd2", "lattice_lengths_A": [10.478, 12.9, 3.621], "face": "(010)", "cells_in_the_ending": 1, "outer_planes_before_relaxing": "O, Ag at 0.5 Å, O at 1.1 Å, Ag at 1.7 Å", "on_the_relaxed_bare_face": "each element's outermost atom lies at a depth of 0.0 Å for O and 0.5 Å for Ag", "hse06_gap_eV": 1.7, "r2scan_rvv10_gap_without_spin_orbit_coupling_eV": 0.71, "spin_orbit_coupling_included": true, "bare_ionisation_energy_eV": 7.63, "bare_electron_affinity_eV": 5.93}, "film": {"formula": "ZrRu", "space_group": "Pm-3m", "lattice_lengths_A": [3.254, 3.254, 3.254], "face": "(110)", "cells_in_the_ending": 1, "outer_planes_before_relaxing": "ZrRu, ZrRu at 2.3 Å", "on_the_relaxed_bare_face": "each element's outermost atom lies at a depth of 0.0 Å for Zr and 0.3 Å for Ru", "note": "The lattice lengths are the unstrained crystal's, and the bare levels the strained film's.", "bare_work_function_eV": 4.36}, "fit": "4 cells of ZrRu(110) on 3 of Ag₂O₃(010), with [1-11] along [101], in 56.9 Å² and 145 atoms; the film is strained by −1.4% and −3.6% in the plane and +2.5% along its normal", "values": {"electron_barrier_eV": 0.25, "hole_barrier_eV": 1.45, "work_of_separation_J_per_m2": 9.09, "shortest_distance_across_A": 1.93, "interface_dipole_eV": -1.83}, "standard_errors": {"electron_barrier_eV": 0.2, "hole_barrier_eV": 0.2, "interface_dipole_eV": 0.2}, "definitions": {"electron_barrier_eV": "The substrate's conduction edge less the Fermi level.", "hole_barrier_eV": "The Fermi level less the substrate's valence edge.", "work_of_separation_J_per_m2": "The energy to part the interface into two relaxed slabs, with the film still strained.", "shortest_distance_across_A": "The shortest distance between an atom of the substrate and one of the film.", "interface_dipole_eV": "How far joining raises the film's levels against the substrate's, from where a common vacuum level puts them.", "standard_errors": "Rough allowances for tied endings, a field in a slab, charge in r²SCAN's bands or a semimetal's gap on the k-mesh. They aren't statistical, and leave out the method's own error."}, "search": ["the learned potential PET-MAD, with D3's dispersion, relaxed 32 placings, and has a work of separation of 9.45 J/m² for this one", "Ag₂O₃ ends, before relaxing and in one cell of its face, in O, Ag at 0.5 Å, O at 1.1 Å, Ag at 1.7 Å", "ZrRu ends, before relaxing and in one cell of its face, in ZrRu, ZrRu at 2.3 Å"], "other_endings": [], "bonding": "shortest distance across 1.93 Å (Zr–O, the film's atom first); contacts within 1.17 times their covalent radii and 0.7 Å of both atoms' shortest: Zr–O 24.6 per nm² at 1.93–2.49 Å, Ru–O 12.3 per nm² at 2.00–2.16 Å", "structure": {"cell_A": [[1.81, 5.239, 0.0], [-9.052, 5.239, 0.0], [0.0, 0.0, 46.08]], "symbols": "O Ag O Ag O O Ag O Ag O O Ag O Ag O O Ag O Ag O O Ag O Ag O O Ag O Ag O O Ag O Ag O O Ag O Ag O O Ag O Ag O O Ag O Ag O O Ag O Ag O O Ag O Ag O O Ag O Ag O O Ag O Ag O O Ag O Ag O O Ag O Ag O O Ag O Ag O O Ag O Ag O O Ag O Ag O O Ag O Ag O O Ag O Ag O Zr Ru Zr Ru Zr Ru Zr Ru Zr Ru Zr Ru Zr Ru Zr Ru Zr Ru Zr Ru Zr Ru Zr Ru Zr Ru Zr Ru Zr Ru Zr Ru Zr Ru Zr Ru Zr Ru Zr Ru", "substrate_atoms": 105, "positions_from_the_learned_potential_A": [[-2.82, 7.87, 6.52], [-6.01, 3.94, 6.99], [-3.83, 5.26, 7.26], [-2.63, 6.67, 8.08], [-4.86, 8.02, 8.67], [-2.23, 5.41, 9.67], [-5.43, 9.23, 10.16], [-3.07, 7.86, 10.78], [-5.45, 6.46, 11.37], [-7.66, 5.06, 11.83], [-4.94, 7.68, 12.93], [-6.33, 9.09, 13.39], [-2.15, 5.24, 13.99], [-4.52, 6.62, 14.59], [-3.13, 8.04, 15.05], [-4.03, 5.42, 16.15], [-5.43, 4.0, 16.61], [-4.87, 7.86, 17.21], [-3.62, 6.47, 17.82], [-5.84, 5.06, 18.28], [-3.13, 7.68, 19.38], [-6.33, 3.86, 19.84], [-3.96, 5.24, 20.44], [-2.71, 6.62, 21.04], [-4.94, 8.04, 21.5], [-2.22, 5.42, 22.6], [-5.42, 9.23, 23.06], [-3.11, 7.88, 23.76], [-5.36, 6.4, 24.3], [-7.72, 4.99, 24.77], [-5.13, 7.23, 26.14], [-7.18, 8.74, 25.78], [-2.4, 5.38, 28.67], [-4.47, 5.59, 27.55], [-3.83, 7.74, 28.9], [-6.44, 7.87, 6.52], [1.23, 3.94, 6.99], [-7.45, 5.26, 7.26], [-6.26, 6.67, 8.08], [0.57, 2.78, 8.67], [-5.85, 5.41, 9.67], [-0.0, 3.99, 10.16], [-6.69, 7.86, 10.78], [-0.02, 1.22, 11.37], [-0.41, 5.06, 11.83], [0.49, 2.44, 12.93], [-0.9, 3.86, 13.39], [-5.77, 5.24, 13.99], [-8.14, 6.62, 14.59], [-6.75, 8.04, 15.05], [-7.66, 5.42, 16.15], [-7.24, 9.24, 16.61], [0.56, 2.62, 17.21], [-7.24, 6.47, 17.82], [1.4, 5.06, 18.28], [-6.75, 7.68, 19.38], [0.91, 3.86, 19.84], [-7.58, 5.24, 20.44], [-6.33, 6.62, 21.04], [0.49, 2.8, 21.5], [-5.84, 5.42, 22.6], [-0.04, 4.02, 23.07], [-6.64, 7.79, 23.7], [0.06, 1.23, 24.24], [-0.54, 4.97, 24.83], [0.34, 2.05, 26.08], [-1.85, 3.58, 25.89], [-7.58, 5.15, 28.89], [-7.08, 5.84, 26.82], [0.91, 3.4, 28.8], [-1.01, 2.63, 6.52], [-2.39, 3.94, 6.99], [-0.21, 5.26, 7.26], [-0.82, 1.44, 8.08], [-3.05, 2.78, 8.67], [1.39, 5.41, 9.67], [-3.62, 3.99, 10.16], [-1.26, 2.62, 10.78], [-1.83, 6.46, 11.37], [-4.03, 5.06, 11.83], [-3.13, 2.44, 12.93], [-4.52, 3.86, 13.39], [1.47, 5.24, 13.99], [-0.9, 6.62, 14.59], [-1.32, 2.8, 15.05], [-0.41, 5.42, 16.15], [-1.81, 4.0, 16.61], [-3.06, 2.62, 17.21], [-1.81, 1.24, 17.82], [-2.22, 5.06, 18.28], [-1.32, 2.44, 19.38], [-2.71, 3.86, 19.84], [-0.34, 5.24, 20.44], [-0.9, 1.38, 21.04], [-3.13, 2.8, 21.5], [1.4, 5.42, 22.6], [-3.62, 4.0, 23.09], [-1.28, 2.6, 23.72], [-1.81, 6.49, 24.35], [-4.05, 4.98, 24.87], [-3.46, 2.3, 26.56], [-5.53, 3.61, 25.81], [-0.05, 6.15, 28.57], [0.56, 5.67, 26.57], [-2.32, 3.09, 29.81], [-6.04, 4.31, 39.56], [-5.14, 6.93, 39.27], [-4.23, 5.62, 37.16], [-6.95, 5.62, 37.13], [-6.05, 4.31, 34.77], [-5.14, 6.93, 34.77], [-4.23, 5.68, 32.44], [-6.95, 5.61, 32.46], [-6.03, 4.24, 29.89], [-5.13, 6.93, 30.31], [-7.86, 6.93, 39.56], [-6.95, 9.55, 39.27], [-6.05, 8.24, 37.16], [0.29, 3.0, 37.13], [-7.86, 6.93, 34.77], [-6.95, 9.55, 34.77], [-6.06, 8.22, 32.39], [0.26, 2.97, 32.47], [-7.8, 6.93, 29.88], [-6.96, 9.52, 30.38], [-0.61, 4.31, 39.56], [-1.52, 1.69, 39.27], [-0.61, 0.38, 37.16], [-1.52, 5.62, 37.13], [-0.62, 4.31, 34.77], [-1.52, 1.69, 34.77], [1.21, 5.56, 32.5], [-1.5, 5.62, 32.47], [-0.66, 4.43, 29.52], [-1.25, 1.45, 30.41], [-2.42, 6.93, 39.56], [-3.33, 4.31, 39.27], [-2.42, 3.0, 37.16], [-5.14, 3.0, 37.13], [-2.43, 6.93, 34.77], [-3.33, 4.31, 34.77], [-2.46, 3.02, 32.18], [-5.14, 3.07, 32.47], [-1.85, 7.33, 28.44], [-3.53, 4.72, 30.26]], "relaxed_positions_A": [[-2.82, 7.87, 6.52], [-6.01, 3.94, 6.99], [-3.83, 5.26, 7.26], [-2.63, 6.67, 8.08], [-4.86, 8.02, 8.67], [-2.23, 5.41, 9.67], [-5.43, 9.23, 10.16], [-3.07, 7.86, 10.78], [-5.45, 6.46, 11.37], [-7.66, 5.06, 11.83], [-4.94, 7.68, 12.93], [-6.33, 9.09, 13.39], [-2.15, 5.24, 13.99], [-4.52, 6.62, 14.59], [-3.13, 8.04, 15.05], [-4.03, 5.42, 16.15], [-5.43, 4.0, 16.61], [-4.87, 7.86, 17.21], [-3.62, 6.47, 17.82], [-5.84, 5.06, 18.28], [-3.13, 7.68, 19.38], [-6.33, 3.86, 19.84], [-3.96, 5.24, 20.44], [-2.71, 6.62, 21.04], [-4.94, 8.04, 21.5], [-2.22, 5.42, 22.6], [-5.43, 9.23, 23.06], [-3.1, 7.87, 23.74], [-5.37, 6.4, 24.3], [-7.73, 4.99, 24.76], [-5.11, 7.21, 26.14], [-7.14, 8.7, 25.86], [-2.4, 5.43, 28.64], [-4.53, 5.57, 27.59], [-3.8, 7.74, 28.85], [-6.44, 7.87, 6.52], [1.23, 3.94, 6.99], [-7.45, 5.26, 7.26], [-6.26, 6.67, 8.08], [0.57, 2.78, 8.67], [-5.85, 5.41, 9.67], [-0.0, 3.99, 10.16], [-6.69, 7.86, 10.78], [-0.02, 1.22, 11.37], [-0.41, 5.06, 11.83], [0.49, 2.44, 12.93], [-0.9, 3.86, 13.39], [-5.77, 5.24, 13.99], [-8.14, 6.62, 14.59], [-6.75, 8.04, 15.05], [-7.66, 5.42, 16.15], [-7.24, 9.24, 16.61], [0.56, 2.62, 17.21], [-7.24, 6.47, 17.82], [1.4, 5.06, 18.28], [-6.75, 7.68, 19.38], [0.91, 3.86, 19.84], [-7.58, 5.24, 20.44], [-6.33, 6.62, 21.04], [0.49, 2.8, 21.5], [-5.84, 5.42, 22.6], [-0.02, 4.01, 23.07], [-6.64, 7.8, 23.7], [0.05, 1.23, 24.23], [-0.56, 4.99, 24.8], [0.31, 2.05, 26.07], [-1.86, 3.57, 25.89], [-7.57, 5.16, 28.91], [-7.13, 5.83, 26.83], [0.84, 3.38, 28.87], [-1.01, 2.63, 6.52], [-2.39, 3.94, 6.99], [-0.21, 5.26, 7.26], [-0.82, 1.44, 8.08], [-3.05, 2.78, 8.67], [1.39, 5.41, 9.67], [-3.62, 3.99, 10.16], [-1.26, 2.62, 10.78], [-1.83, 6.46, 11.37], [-4.03, 5.06, 11.83], [-3.13, 2.44, 12.93], [-4.52, 3.86, 13.39], [1.47, 5.24, 13.99], [-0.9, 6.62, 14.59], [-1.32, 2.8, 15.05], [-0.41, 5.42, 16.15], [-1.81, 4.0, 16.61], [-3.06, 2.62, 17.21], [-1.81, 1.24, 17.82], [-2.22, 5.06, 18.28], [-1.32, 2.44, 19.38], [-2.71, 3.86, 19.84], [-0.34, 5.24, 20.44], [-0.9, 1.38, 21.04], [-3.13, 2.8, 21.5], [1.4, 5.42, 22.6], [-3.63, 4.0, 23.09], [-1.26, 2.61, 23.71], [-1.87, 6.45, 24.35], [-4.08, 4.95, 24.86], [-3.42, 2.14, 26.38], [-5.55, 3.6, 25.83], [-0.05, 6.15, 28.57], [0.54, 5.61, 26.57], [-2.35, 3.11, 29.69], [-6.05, 4.32, 39.54], [-5.15, 6.94, 39.25], [-4.24, 5.63, 37.14], [-6.96, 5.63, 37.11], [-6.06, 4.32, 34.75], [-5.15, 6.94, 34.75], [-4.23, 5.68, 32.43], [-6.95, 5.63, 32.46], [-6.03, 4.2, 29.86], [-5.1, 6.91, 30.27], [-7.86, 6.94, 39.54], [-6.96, 9.56, 39.25], [-6.05, 8.25, 37.14], [0.28, 3.01, 37.11], [-7.87, 6.94, 34.75], [-6.96, 9.56, 34.75], [-6.06, 8.24, 32.39], [0.26, 2.97, 32.47], [-7.77, 6.93, 29.93], [-6.97, 9.53, 30.39], [-0.62, 4.32, 39.54], [-1.53, 1.7, 39.25], [-0.62, 0.39, 37.14], [-1.53, 5.63, 37.11], [-0.63, 4.32, 34.75], [-1.53, 1.7, 34.75], [1.19, 5.58, 32.47], [-1.52, 5.61, 32.46], [-0.7, 4.47, 29.57], [-1.26, 1.52, 30.37], [-2.43, 6.94, 39.54], [-3.34, 4.32, 39.25], [-2.43, 3.01, 37.14], [-5.15, 3.01, 37.11], [-2.44, 6.94, 34.75], [-3.34, 4.32, 34.75], [-2.48, 3.02, 32.18], [-5.14, 3.09, 32.47], [-1.84, 7.34, 28.3], [-3.51, 4.74, 30.24]], "largest_force_eV_per_A": 0.043}, "notes_on_the_results": {"warnings": ["The Fermi level has reached r²SCAN's own conduction band, whose carriers hold it back, so the barriers are less sure. The edges are read just behind the relaxed atoms.", "The joined cell has rearranged, moving an atom of O in Ag₂O₃ by 2.7 Å and an atom of Zr in ZrRu by 1.9 Å, and another search could end elsewhere.", "The crystals have begun to react or mix, and the values include that. These atoms have lost at least half of their shortest bonds to their own crystal, and are bonded to the other: 4 O of Ag₂O₃ (from Ag to Zr), 2 O of Ag₂O₃ (from Ag to Ru) and 1 Zr of ZrRu (from Ru to O)."]}, "run_times": ["structure search with the learned potential PET-MAD and D3 (145 atoms): 473 s on 16 vCPUs (AMD EPYC).", "r²SCAN+rVV10 potentials and edges of a bulk crystal in our DFT code (10 atoms): 10 s on 16 vCPUs (Intel Xeon).", "HSE06 band edges of a bulk crystal in our DFT code (10 atoms): 29 s on 16 vCPUs (Intel Xeon).", "r²SCAN+rVV10 relaxation of a slab in our DFT code, 3 runs (40 to 145 atoms): 55 to 728 s each on 16 vCPUs (AMD EPYC, Intel Xeon).", "r²SCAN+rVV10 single point of a slab in our DFT code, 3 runs (40 to 145 atoms): 65 to 526 s each on 16 vCPUs (AMD EPYC)."]}